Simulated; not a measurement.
{"material": "amorphous Al₄₉Si₂₉Mg₁₇Ti₅ oxide", "family": "silicate, aluminate and oxynitride glasses", "design": {"Al": 49, "Mg": 17, "Sr": 0, "La": 0, "Y": 0, "Sc": 0, "Ta": 0, "Ti": 5, "nitrogen": 0}, "nominal_atomic_percent": {"Al": 18.96, "Si": 11.22, "Mg": 6.58, "Ti": 1.93, "O": 61.31}, "method": "One small cell of this glass, which a learned potential quenched from the melt. r²SCAN in the DFT code relaxed the atoms without spin, in a cell whose volume the potential had set, and HSE06 was run on the result. A gap lies between a cell's highest filled and lowest empty levels at Γ, so tail and defect states count. The formation energy is from the elements' crystals and O₂ and N₂ molecules, with no correction. The quench is many orders of magnitude faster than any real melt's, and the glass has no hydrogen or pores, so a deposited film may be denser or lighter. This composition may crystallise or unmix when it is really melted.", "check_against_measurements": "None of these values has been checked against measurements.", "atoms_in_the_cell": {"Al": 16, "Mg": 6, "O": 50, "Si": 9, "Ti": 1}, "shows_crystalline_order": false, "formation_energy_ev_per_atom": -3.027, "r2scan_gap_ev": 3.376, "hse06_gap_ev": 4.693, "relaxation": {"converged": true, "steps": 5, "energy_change_ev": -0.074, "largest_force_left_ev_per_angstrom": 0.045}, "structure_from_the_learned_potential": {"cubic_cell_side_angstrom": 10.136, "positions_angstrom": {"Al": [[5.555, 5.014, 5.23], [1.068, 9.805, 4.622], [9.708, 0.254, 7.851], [6.568, 7.957, 6.617], [1.903, 8.011, 8.152], [6.231, 4.071, 2.554], [9.567, 3.808, 1.926], [4.891, 8.791, 8.917], [8.135, 10.054, 5.173], [4.457, 8.746, 2.793], [9.663, 0.659, 0.65], [7.138, 6.602, 9.09], [7.137, 8.914, 1.107], [4.356, 6.184, 7.534], [9.525, 6.901, 1.311], [2.448, 7.313, 5.126]], "Mg": [[9.457, 7.598, 6.499], [2.386, 0.901, 8.953], [6.971, 0.47, 8.389], [7.236, 7.109, 3.648], [2.906, 1.461, 2.848], [8.585, 1.422, 2.938]], "O": [[0.429, 8.876, 7.718], [7.102, 0.846, 4.108], [5.092, 4.301, 1.241], [5.518, 2.852, 3.606], [3.55, 1.922, 7.433], [1.694, 10.034, 2.951], [0.789, 4.027, 8.823], [1.267, 0.149, 0.395], [2.311, 0.102, 5.851], [6.148, 8.287, 2.433], [0.707, 7.987, 1.433], [9.136, 6.542, 3.009], [3.705, 7.942, 4.133], [9.27, 5.918, 5.54], [4.265, 4.493, 7.924], [8.455, 9.954, 1.673], [6.085, 9.557, 9.983], [2.743, 2.233, 4.688], [5.713, 9.262, 7.415], [0.741, 1.608, 7.859], [7.271, 4.902, 8.776], [2.874, 7.051, 6.915], [8.284, 0.292, 6.84], [6.135, 2.537, 8.262], [1.565, 5.909, 4.368], [0.875, 8.163, 5.144], [4.625, 0.429, 3.022], [7.839, 7.436, 7.726], [6.596, 4.04, 6.23], [9.907, 2.136, 1.556], [1.215, 6.679, 9.08], [5.528, 6.545, 6.229], [8.8, 0.58, 9.301], [6.257, 5.437, 3.69], [4.917, 1.06, 5.506], [3.329, 8.763, 1.414], [8.785, 3.177, 7.479], [3.778, 4.683, 5.196], [7.962, 7.317, 0.468], [7.57, 8.37, 5.188], [0.144, 4.193, 3.526], [3.156, 9.143, 8.757], [5.288, 7.008, 8.896], [1.118, 3.712, 6.243], [2.674, 4.975, 0.258], [0.004, 5.231, 0.834], [9.64, 0.434, 4.449], [3.793, 2.633, 9.774], [7.864, 3.564, 2.203], [2.785, 3.169, 2.1]], "Si": [[7.255, 3.758, 7.651], [1.222, 5.247, 9.772], [3.369, 1.291, 5.897], [4.511, 2.973, 8.318], [10.021, 5.715, 4.169], [5.563, 1.322, 4.035], [3.618, 3.794, 0.894], [0.285, 3.169, 7.547], [1.783, 9.157, 1.527]], "Ti": [[2.162, 4.052, 4.773]]}}, "structure_relaxed_by_dft": {"cubic_cell_side_angstrom": 10.136, "positions_angstrom": {"Al": [[5.578, 5.015, 5.223], [1.05, 9.799, 4.618], [9.7, 0.239, 7.853], [6.571, 7.969, 6.616], [1.913, 8.015, 8.153], [6.235, 4.074, 2.548], [9.567, 3.795, 1.936], [4.892, 8.787, 8.907], [8.118, 10.065, 5.171], [4.452, 8.746, 2.806], [9.659, 0.66, 0.654], [7.133, 6.608, 9.084], [7.133, 8.925, 1.109], [4.371, 6.184, 7.529], [9.523, 6.892, 1.324], [2.444, 7.32, 5.121]], "Mg": [[9.451, 7.559, 6.504], [2.387, 0.895, 8.959], [6.976, 0.453, 8.383], [7.243, 7.118, 3.645], [2.886, 1.463, 2.839], [8.58, 1.454, 2.945]], "O": [[0.44, 8.873, 7.715], [7.083, 0.862, 4.102], [5.12, 4.301, 1.209], [5.48, 2.867, 3.581], [3.533, 1.923, 7.422], [1.685, 10.026, 2.958], [0.787, 4.011, 8.851], [1.269, 0.144, 0.4], [2.311, 0.113, 5.826], [6.15, 8.297, 2.44], [0.699, 7.983, 1.455], [9.129, 6.515, 3.014], [3.705, 7.946, 4.145], [9.271, 5.896, 5.541], [4.294, 4.493, 7.931], [8.448, 9.968, 1.681], [6.094, 9.545, 9.968], [2.733, 2.271, 4.676], [5.705, 9.269, 7.406], [0.739, 1.603, 7.872], [7.272, 4.912, 8.748], [2.882, 7.052, 6.924], [8.28, 0.288, 6.842], [6.139, 2.534, 8.244], [1.569, 5.889, 4.363], [0.87, 8.157, 5.15], [4.607, 0.432, 3.036], [7.837, 7.466, 7.738], [6.618, 4.018, 6.197], [9.917, 2.129, 1.565], [1.207, 6.676, 9.076], [5.55, 6.532, 6.23], [8.8, 0.561, 9.302], [6.253, 5.446, 3.678], [4.911, 1.105, 5.503], [3.331, 8.76, 1.419], [8.788, 3.166, 7.478], [3.779, 4.708, 5.237], [7.959, 7.313, 0.475], [7.58, 8.369, 5.191], [0.125, 4.169, 3.54], [3.159, 9.155, 8.751], [5.286, 7.017, 8.88], [1.12, 3.734, 6.292], [2.699, 4.983, 0.246], [0.018, 5.228, 0.844], [9.625, 0.441, 4.45], [3.798, 2.617, 9.756], [7.864, 3.535, 2.224], [2.795, 3.141, 2.047]], "Si": [[7.257, 3.756, 7.632], [1.231, 5.25, 9.782], [3.356, 1.312, 5.875], [4.515, 2.969, 8.303], [10.018, 5.682, 4.174], [5.544, 1.344, 4.025], [3.638, 3.796, 0.876], [0.282, 3.162, 7.576], [1.779, 9.157, 1.54]], "Ti": [[2.178, 4.08, 4.835]]}}, "run_times": ["a learned potential's quench at 7 K/ps in LAMMPS, 4 melts to a run, 4 runs (400 to 401 atoms): 4,846 to 5,487 s each on 4 vCPUs (AMD EPYC).", "a learned potential's quench of 6 small cells in LAMMPS (83 atoms): 226 s on 4 vCPUs (AMD EPYC).", "r²SCAN relaxation, 6 runs (78 to 83 atoms): 17 to 71 s each on 16 vCPUs (AMD EPYC, Intel Xeon).", "r²SCAN single point, 6 runs (78 to 83 atoms): 6 to 22 s each on 16 vCPUs (AMD EPYC, Intel Xeon).", "HSE06 single point, 6 runs (78 to 83 atoms): 13 to 28 s each on 16 vCPUs (AMD EPYC, Intel Xeon)."]}